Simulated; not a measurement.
{"series": "Wet etching by OH⁻, with no further water molecules: Si–H, with H or SiH₃ on the centre", "what_changes": "the number of SiH₃ groups on the centre", "about": "These values are gathered from the members' own records, and the series may have further members that aren't given here. A pair of members is compared in the methods that have both. The methods disagree on it if two put it in opposite orders, each by more than any stated margin, and it's otherwise too close to tell if one is within that margin. Signs are counted likewise. A percentage is null where the mean size is within the margin. Agreement between methods doesn't show that they're right.", "quantities": [{"quantity": "the free-energy barrier at 25 °C, in kJ/mol, as the largest rise from the separate reactants, their complex or an intermediate", "methods_and_checks": ["Each cluster is a free molecule, whose name gives the bond that breaks after a dash, or as atoms 1 and 2 of its SMILES, and one step's rate isn't a film's etch rate. The functionals' values are def2-TZVPD single points by PySCF 2.15.1, in SMD water unless another continuum is named, on B3LYP-D4's structures, which a learned potential proposed, and with B3LYP-D4's vibrations. Any CCSD(T) is Psi4 1.11's DLPNO, with MP2's correction to the basis limit and ωB97M-V's solvation. The separate reactants are the cluster alone, and the etchant with its waters, each at 1 mol/L but for water, which is pure. Every method's barrier is along the path whose top is the lowest found by ωB97M-V, though it may start from a minimum beside that path, and every method's highest free energy is on that same path, which needn't be the lowest by the other methods. These calculations missed their check against measurements. ωB97M-V's barriers are 13 kJ/mol (17%) off on average for molecules in water, and order 49 of 53 clearly different pairs rightly, but its differences are about as far off as the measured ones are large. Against films' etch rates it's 27 kJ/mol (30%) off for Si, Ge and their compounds, and 44 (54%) too low for metals' oxides. It orders only 24 of 35 clear pairs of films rightly, and wrongly makes nitride faster than silica in dilute HF, and Ge slower than Si in H₂O₂.", "The continuum alone hydrates a small ion too weakly, so with few waters the separate reactants lie too high, by tens of kJ/mol where there are none, and the levels above them are too low. The barrier can still be much higher, with so little water to carry a proton or hydrate the group that leaves.", "Water's own path also runs in such a bath, so a barrier above water's doesn't mean that this etchant slows the step."], "members": [{"member": "SiH(SiH₃)₂–H", "note": "Associative.", "ωB97M-V": 40.6, "PBE0-D3(BJ)": 40.3, "r²SCAN-D4": 37.7, "LC-ωPBE-D3(BJ)": 32.9, "CCSD(T)": 40.6, "ωB97M-V in C-PCM": 38.6}, {"member": "Si(SiH₃)₃–H", "note": "Associative.", "ωB97M-V": 46.0, "PBE0-D3(BJ)": 45.0, "r²SCAN-D4": 42.1, "LC-ωPBE-D3(BJ)": 38.4, "CCSD(T)": 44.5, "ωB97M-V in C-PCM": 44.4}], "agreement": {"margin": 4.0, "all methods": {"on_each_member's_sign": {"agree": 2, "disagree": 0}, "on_each_pair's_order": {"agree": 0, "disagree": 0, "too_close_to_tell": 1}}, "PBE0-D3(BJ) against ωB97M-V": {"on_each_member's_sign": {"agree": 2, "disagree": 0}, "on_each_pair's_order": {"agree": 1, "disagree": 0}, "mean_difference": -0.65, "mean_absolute_difference_as_percent_of_the_mean_size": 1.5, "mean_absolute_difference_in_changes_between_members_as_percent_of_their_mean_size": 13.0}, "r²SCAN-D4 against ωB97M-V": {"on_each_member's_sign": {"agree": 2, "disagree": 0}, "on_each_pair's_order": {"agree": 1, "disagree": 0}, "mean_difference": -3.4, "mean_absolute_difference_as_percent_of_the_mean_size": 7.9, "mean_absolute_difference_in_changes_between_members_as_percent_of_their_mean_size": 18.5}, "LC-ωPBE-D3(BJ) against ωB97M-V": {"on_each_member's_sign": {"agree": 2, "disagree": 0}, "on_each_pair's_order": {"agree": 1, "disagree": 0}, "mean_difference": -7.65, "mean_absolute_difference_as_percent_of_the_mean_size": 17.7, "mean_absolute_difference_in_changes_between_members_as_percent_of_their_mean_size": 1.9}, "CCSD(T) against ωB97M-V": {"on_each_member's_sign": {"agree": 2, "disagree": 0}, "on_each_pair's_order": {"agree": 0, "disagree": 0, "too_close_to_tell": 1}, "mean_difference": -0.75, "mean_absolute_difference_as_percent_of_the_mean_size": 1.7, "mean_absolute_difference_in_changes_between_members_as_percent_of_their_mean_size": 27.8}, "ωB97M-V in C-PCM against ωB97M-V": {"on_each_member's_sign": {"agree": 2, "disagree": 0}, "on_each_pair's_order": {"agree": 1, "disagree": 0}, "mean_difference": -1.8, "mean_absolute_difference_as_percent_of_the_mean_size": 4.2, "mean_absolute_difference_in_changes_between_members_as_percent_of_their_mean_size": 7.4}}}, {"quantity": "the path's highest free energy above the separate reactants at 25 °C, in kJ/mol", "methods_and_checks": ["Each cluster is a free molecule, whose name gives the bond that breaks after a dash, or as atoms 1 and 2 of its SMILES, and one step's rate isn't a film's etch rate. The functionals' values are def2-TZVPD single points by PySCF 2.15.1, in SMD water unless another continuum is named, on B3LYP-D4's structures, which a learned potential proposed, and with B3LYP-D4's vibrations. Any CCSD(T) is Psi4 1.11's DLPNO, with MP2's correction to the basis limit and ωB97M-V's solvation. The separate reactants are the cluster alone, and the etchant with its waters, each at 1 mol/L but for water, which is pure. Every method's barrier is along the path whose top is the lowest found by ωB97M-V, though it may start from a minimum beside that path, and every method's highest free energy is on that same path, which needn't be the lowest by the other methods. These calculations missed their check against measurements. ωB97M-V's barriers are 13 kJ/mol (17%) off on average for molecules in water, and order 49 of 53 clearly different pairs rightly, but its differences are about as far off as the measured ones are large. Against films' etch rates it's 27 kJ/mol (30%) off for Si, Ge and their compounds, and 44 (54%) too low for metals' oxides. It orders only 24 of 35 clear pairs of films rightly, and wrongly makes nitride faster than silica in dilute HF, and Ge slower than Si in H₂O₂.", "The continuum alone hydrates a small ion too weakly, so with few waters the separate reactants lie too high, by tens of kJ/mol where there are none, and the levels above them are too low. The barrier can still be much higher, with so little water to carry a proton or hydrate the group that leaves.", "Water's own path also runs in such a bath, so a barrier above water's doesn't mean that this etchant slows the step."], "members": [{"member": "SiH(SiH₃)₂–H", "ωB97M-V": 27.0, "PBE0-D3(BJ)": 31.0, "r²SCAN-D4": 24.7, "LC-ωPBE-D3(BJ)": 32.2, "CCSD(T)": 30.1, "ωB97M-V in C-PCM": 22.1}, {"member": "Si(SiH₃)₃–H", "ωB97M-V": 28.3, "PBE0-D3(BJ)": 33.4, "r²SCAN-D4": 26.6, "LC-ωPBE-D3(BJ)": 36.4, "CCSD(T)": 37.0, "ωB97M-V in C-PCM": 25.2}], "agreement": {"margin": 4.0, "all methods": {"on_each_member's_sign": {"agree": 2, "disagree": 0}, "on_each_pair's_order": {"agree": 0, "disagree": 0, "too_close_to_tell": 1}}, "PBE0-D3(BJ) against ωB97M-V": {"on_each_member's_sign": {"agree": 2, "disagree": 0}, "on_each_pair's_order": {"agree": 0, "disagree": 0, "too_close_to_tell": 1}, "mean_difference": 4.55, "mean_absolute_difference_as_percent_of_the_mean_size": 16.5, "mean_absolute_difference_in_changes_between_members_as_percent_of_their_mean_size": null}, "r²SCAN-D4 against ωB97M-V": {"on_each_member's_sign": {"agree": 2, "disagree": 0}, "on_each_pair's_order": {"agree": 0, "disagree": 0, "too_close_to_tell": 1}, "mean_difference": -2.0, "mean_absolute_difference_as_percent_of_the_mean_size": 7.2, "mean_absolute_difference_in_changes_between_members_as_percent_of_their_mean_size": null}, "LC-ωPBE-D3(BJ) against ωB97M-V": {"on_each_member's_sign": {"agree": 2, "disagree": 0}, "on_each_pair's_order": {"agree": 0, "disagree": 0, "too_close_to_tell": 1}, "mean_difference": 6.65, "mean_absolute_difference_as_percent_of_the_mean_size": 24.1, "mean_absolute_difference_in_changes_between_members_as_percent_of_their_mean_size": null}, "CCSD(T) against ωB97M-V": {"on_each_member's_sign": {"agree": 2, "disagree": 0}, "on_each_pair's_order": {"agree": 0, "disagree": 0, "too_close_to_tell": 1}, "mean_difference": 5.9, "mean_absolute_difference_as_percent_of_the_mean_size": 21.3, "mean_absolute_difference_in_changes_between_members_as_percent_of_their_mean_size": null}, "ωB97M-V in C-PCM against ωB97M-V": {"on_each_member's_sign": {"agree": 2, "disagree": 0}, "on_each_pair's_order": {"agree": 0, "disagree": 0, "too_close_to_tell": 1}, "mean_difference": -4.0, "mean_absolute_difference_as_percent_of_the_mean_size": 14.5, "mean_absolute_difference_in_changes_between_members_as_percent_of_their_mean_size": null}}}]}